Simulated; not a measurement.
{"formula": "RaCe2S3", "space_group": "P-3m1", "property": "magnetic ground state among collinear orders", "method": {"name": "r²SCAN+rVV10", "program": "dft", "known_error": "On compounds of Ce, Yb and the actinides in our tests, it told rightly whether a magnet has a net moment or is an antiferromagnet in 29 of 41, and gave moments to 30 of 43 that have no magnetic order."}, "notes": ["The moments are spins alone, and a site's is that within a sphere whose radius is about 0.4 of its atom's shortest bond.", "The values with spin–orbit coupling rest on a further run, with no atom moved and the spins started along c. All the others leave it out. A small change in Ce's spin doesn't show that the coupling matters little.", "Nearly all the compounds of Ra from which the hull is built are copies of like elements' compounds, so a missing competing phase is likelier than usual.", "r²SCAN leaves the 4f electron of trivalent Ce at the Fermi level, which can make an insulator a metal. A partly filled 4f shell has several states in r²SCAN, and a calculation can end in one that is up to 0.1 eV per atom above the lowest.", "r²SCAN+rVV10 can give a metal moments that are too large, or that the real one lacks, and can choose the wrong order.", "The moment on Ce is the spin alone, without the orbital moment, which opposes the spin and is usually larger."], "caution": "Some of these results are doubtful; see the notes after them.", "values": {"magnetic_order": "antiferromagnetic", "kind_of_order_is_decided_in_this_method": true, "net_moment_μB_per_formula_unit": 0.0, "site_moments_μB": {"Ce": [1.03, -1.03]}, "with_spin_orbit": {"sizes_of_spin_moments_μB": {"Ce": 1.02}}, "without_it_on_the_same_k_points": {"sizes_of_spin_moments_μB": {"Ce": 1.04}}, "list_of_orders": [{"order": "the ground state's order (spins opposed in 2/3 of the Ce–Ce pairs at 4.01 Å, none at 5.81 Å and 2/3 at 7.85 Å)", "energy_meV_per_magnetic_atom": -8.0}, {"order": "spins opposed in 2/3 of the Ce–Ce pairs at 4.01 Å, none at 5.81 Å and 1/3 at 7.85 Å", "energy_meV_per_magnetic_atom": -7.5}, {"order": "spins opposed in 1/3 of the Ce–Ce pairs at 4.01 Å, all at 5.81 Å and 2/3 at 7.85 Å", "energy_meV_per_magnetic_atom": -7.3}, {"order": "spins opposed in 1/3 of the Ce–Ce pairs at 4.01 Å, all at 5.81 Å and 1/3 at 7.85 Å", "energy_meV_per_magnetic_atom": -6.4}, {"order": "parallel spins", "energy_meV_per_magnetic_atom": 0}]}, "structure": {"cell": {"a": 4.21, "c": 10.656}, "sites": [["Ra", "1a", 0, 0, 0], ["Ce", "2d", "1/3", "2/3", 0.3504], ["S", "1b", 0, 0, 0.5], ["S", "2d", "1/3", "2/3", 0.8027]], "relaxed_in": "r²SCAN+rVV10", "starting_structure": "a guess, made by putting other elements into a known structure and scaling its cell"}, "ground_state": {"method": "r²SCAN+rVV10", "program": "dft", "energy_above_hull_meV_per_atom": 46}, "notes_on_the_results": {"notes": ["By their coarse meshes of k-points, the list's energies can be several meV off.", "Spins are opposed in 2/3 of the Ce–Ce pairs at 4.01 Å and in 2/3 at 4.21 Å. The spins form alternating (102) layers, 3.0 Å apart. The pairs that S bridges at over 140° are Ce–S–Ce at 5.81 Å (180°), all parallel.", "This is the lowest state found from nine collinear starts. The list's distances and energies, per Ce, are from rougher runs with fewer k-points, on the structure relaxed from parallel spins. With the full k-points, and relaxed only where that promised a gain, this state lies 7.0 meV per Ce below parallel spins. Relaxing this order promised next to no gain, so its structure is the one to which the parallel start relaxed. The list leaves out further states, from −5.0 up."]}}